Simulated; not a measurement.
{"material": "P6₃/mmc MoTe₂(0001) on F-43m BeS(111)B", "family": "junctions of semiconductors and insulators", "design": {"substrate": "BeS", "film": "MoTe2", "fit": 1}, "method": "One abrupt interface between two stoichiometric slabs in vacuum, at 0 K, with the film strained to the substrate. Indices are on the axes of each space group's standard setting. Each crystal was relaxed beforehand in r²SCAN+rVV10 in VASP. The learned potential PET-MAD ranked its faces and endings, and with D3 chose the arrangement, and but for magnetic metals and some other magnets set the film's thinning and inner displacements and each slab's far face, which DFT holds as they are. r²SCAN+rVV10 in our DFT code (PAW, 480 eV, dipole correction) relaxed up to 6 Å on each side of the interface, and the same atoms of each slab alone, for up to three pairs of endings. The values are those of the pair with the highest work of separation less the cost of its two cuts, which is the potential's less what the bare slabs gain in DFT. Band edges are those of the unstrained bulk crystals in HSE06, plus any spin–orbit shift from r²SCAN in VASP, lined up by the atoms' potentials in each slab's middle, and followed to the interface along any field there.", "check_against_measurements": {"summary": "The valence offsets were compared with published measurements on 103 pairs, whatever face was measured, and the conduction offsets on 40, many of them derived from measured gaps. They were 0.91 and 0.93 eV off (root mean square). Half of the valence offsets were within 0.38 eV, but 19 missed by over 1 eV, and the worst by 3.9 eV. Sorted afterwards, those with a face that is said to be made neutral by a partly filled plane, or with a warning of a field, did no better than predicting no change, and those with a gap of over 6 eV were about 1.2 eV off. The work and the dipole are unchecked. About a fifth of the library was added after this comparison: most of its magnets, ordered alloys and semimetals, every crystal of over 24 atoms, and those with Pr, Nd or a noble gas.", "properties": {"valence offset": {"bar": "missed, with a mean error in a change of 0.92 eV, against a bar of 0.35 and 1.76 for predicting no change", "least_change_taken_as_resolved": "0.95 eV"}, "conduction offset": {"bar": "missed, with a mean error in a change of 0.70 eV, against a bar of 0.35 and 1.42 for predicting no change", "least_change_taken_as_resolved": "0.95 eV"}}}, "known_limit": "Our DFT code often warns that a k-mesh, which is shifted off Γ, lacks the crystal's symmetry. For 107 bulk crystals with that warning, the HSE06 gaps were within 0.1 eV of VASP's. Its effect on the slabs is untested.", "warnings": ["Nothing tests how far the two crystals would react in time, or whether this interface could be grown. Other faces, endings or oxygen contents can give very different values."], "caution": "Some of these results are doubtful; see the notes after them.", "substrate": {"formula": "BeS", "space_group": "F-43m", "lattice_lengths_A": [4.865, 4.865, 4.865], "face": "(111)B", "cells_in_the_ending": 4, "outer_planes_before_relaxing": "Be, S₄ at 2.1 Å, Be₄ at 2.8 Å", "on_the_relaxed_bare_face": "each element's outermost atom lies at a depth of 0.0 Å for Be and 0.4 Å for S", "hse06_gap_eV": 4.08, "r2scan_rvv10_gap_without_spin_orbit_coupling_eV": 3.53, "spin_orbit_coupling_included": false, "bare_ionisation_energy_eV": 6.93, "bare_electron_affinity_eV": 2.86}, "film": {"formula": "MoTe2", "space_group": "P6_3/mmc", "lattice_lengths_A": [3.546, 3.546, 14.239], "face": "(0001)", "cells_in_the_ending": 1, "outer_planes_before_relaxing": "Te, Mo at 1.8 Å", "on_the_relaxed_bare_face": "each element's outermost atom lies at a depth of 0.0 Å for Te and 1.8 Å for Mo", "note": "The lattice lengths are the unstrained crystal's, and the bare levels the strained film's.", "hse06_gap_eV": 1.21, "r2scan_rvv10_gap_without_spin_orbit_coupling_eV": 0.9, "spin_orbit_coupling_included": true, "bare_ionisation_energy_eV": 5.02, "bare_electron_affinity_eV": 3.81}, "fit": "4 cells of MoTe₂(0001) on 4 of BeS(111)B, with [2-1-10] along [10-1], in 41.0 Å² and 112 atoms; the film is strained by −3.0% and −3.0% in the plane and +2.5% along its normal", "values": {"valence_offset_eV": 0.83, "conduction_offset_eV": -2.04, "work_of_separation_J_per_m2": 0.33, "shortest_distance_across_A": 3.05, "interface_dipole_eV": -1.09, "alignment": "straddling (type I), with the lower conduction edge in MoTe₂ and the higher valence edge in MoTe₂"}, "standard_errors": {}, "definitions": {"valence_offset_eV": "The film's valence edge less the substrate's.", "conduction_offset_eV": "The film's conduction edge less the substrate's.", "work_of_separation_J_per_m2": "The energy to part the interface into two relaxed slabs, with the film still strained.", "shortest_distance_across_A": "The shortest distance between an atom of the substrate and one of the film.", "interface_dipole_eV": "How far joining raises the film's levels against the substrate's, from where a common vacuum level puts them."}, "search": ["the learned potential PET-MAD, with D3's dispersion, relaxed 32 placings of 2 pairs of endings, and has a work of separation of 0.37 J/m² for this one", "BeS(111)B is made neutral by a partly filled outer plane, and ends, before relaxing and in 4 cells of its face, in Be, S₄ at 2.1 Å, Be₄ at 2.8 Å", "MoTe₂ ends, before relaxing and in one cell of its face, in Te, Mo at 1.8 Å"], "other_endings": ["in the same DFT with BeS ending in S₃, Be₄ at 0.7 Å, S₄ at 2.8 Å, which ranks 0.56 J/m² behind: valence offset +2.65 eV, conduction offset −0.22 eV, dipole −0.28 eV and work of separation 0.25 J/m², with a bare ionisation energy of 7.95 eV for BeS and Te–S nearest across (its joined cell's furthest atom, of Be, moved 0.44 Å; less sure, for a field in a slab, next to no gap in the joined cell and states deep in a bare slab's gap)"], "bonding": "shortest distance across 3.05 Å (Te–Be, the film's atom first); contacts within 1.17 times their covalent radii and 0.7 Å of both atoms' shortest: none", "structure": {"cell_A": [[6.88, 0.0, 0.0], [-3.44, 5.958, 0.0], [0.0, 0.0, 64.0]], "symbols": "Be Be Be S S S S Be Be Be Be S S S S Be Be Be Be S S S S Be Be Be Be S S S S Be Be Be Be S S S S Be Be Be Be S S S S Be Be Be Be S S S S Be Be Be Be S S S S Be Te Mo Te Te Mo Te Te Mo Te Te Mo Te Te Mo Te Te Mo Te Te Mo Te Te Mo Te Te Mo Te Te Mo Te Te Mo Te Te Mo Te Te Mo Te Te Mo Te Te Mo Te Te Mo Te", "substrate_atoms": 64, "positions_from_the_learned_potential_A": [[0.1, 3.92, 7.75], [1.72, 1.1, 7.75], [3.35, 3.92, 7.75], [3.5, 1.95, 7.84], [1.72, 5.04, 7.84], [-0.06, 1.95, 7.84], [-1.72, 4.97, 7.86], [1.72, 4.96, 9.94], [3.45, 1.98, 9.94], [-1.72, 4.96, 10.03], [-0.0, 1.98, 9.94], [5.16, 2.97, 10.68], [6.88, 0.0, 10.67], [1.72, 2.98, 10.68], [0.01, 5.96, 10.67], [0.0, -0.0, 12.77], [-1.72, 2.98, 12.77], [3.44, -0.0, 12.77], [1.72, 2.98, 12.77], [0.0, 3.97, 13.48], [1.72, 0.99, 13.48], [3.44, 3.97, 13.48], [5.16, 0.99, 13.48], [1.72, 0.99, 15.58], [0.0, 3.97, 15.58], [5.16, 0.99, 15.58], [3.44, 3.97, 15.58], [1.72, 4.96, 16.28], [3.44, 1.99, 16.28], [-1.72, 4.96, 16.28], [0.0, 1.99, 16.28], [3.44, 1.99, 18.39], [1.72, 4.96, 18.39], [0.0, 1.99, 18.39], [-1.72, 4.96, 18.39], [0.0, -0.0, 19.09], [-1.72, 2.98, 19.09], [3.44, -0.0, 19.09], [1.72, 2.98, 19.09], [-1.72, 2.98, 21.2], [-3.44, 5.96, 21.2], [1.72, 2.98, 21.2], [-0.0, 5.96, 21.2], [1.72, 0.99, 21.9], [0.0, 3.97, 21.9], [5.16, 0.99, 21.9], [3.44, 3.97, 21.9], [-0.01, 4.02, 23.99], [1.75, 0.97, 23.99], [3.43, 3.97, 24.03], [5.12, 0.97, 23.99], [3.44, 1.98, 24.76], [1.71, 4.96, 24.76], [-0.0, 1.99, 24.51], [-1.73, 4.97, 24.76], [1.63, 5.01, 26.91], [3.43, 1.89, 26.9], [-1.65, 5.01, 26.9], [-0.01, 1.98, 26.47], [-1.64, 2.93, 27.53], [-0.01, 0.1, 27.53], [1.62, 2.93, 27.53], [-0.01, 5.96, 27.68], [-0.01, 1.99, 28.52], [-0.06, 5.93, 56.25], [5.1, 0.97, 54.42], [-0.06, 5.93, 52.58], [5.11, 0.97, 49.06], [-0.05, 5.93, 47.22], [5.11, 0.97, 45.38], [-0.05, 5.93, 41.75], [5.11, 0.97, 39.91], [-0.05, 5.93, 38.08], [5.14, 0.97, 34.53], [-0.02, 5.94, 32.7], [5.15, 0.98, 30.87], [3.38, 5.93, 56.25], [1.66, 0.97, 54.42], [3.38, 5.93, 52.58], [1.67, 0.97, 49.06], [3.39, 5.93, 47.22], [1.67, 0.97, 45.38], [3.39, 5.93, 41.75], [1.67, 0.97, 39.91], [3.39, 5.93, 38.08], [1.71, 0.97, 34.53], [3.42, 5.94, 32.71], [1.69, 0.98, 30.87], [1.66, 2.95, 56.25], [3.38, 3.95, 54.42], [1.66, 2.95, 52.58], [3.39, 3.95, 49.06], [1.67, 2.96, 47.22], [3.39, 3.95, 45.38], [1.67, 2.95, 41.75], [3.39, 3.95, 39.91], [1.67, 2.95, 38.08], [3.42, 3.95, 34.54], [1.71, 2.96, 32.71], [3.42, 3.95, 30.86], [5.1, 2.95, 56.25], [-0.06, 3.95, 54.42], [5.1, 2.95, 52.58], [-0.05, 3.95, 49.06], [5.11, 2.96, 47.22], [-0.05, 3.95, 45.38], [5.11, 2.95, 41.75], [-0.05, 3.95, 39.91], [5.11, 2.95, 38.08], [-0.02, 3.96, 34.53], [5.14, 2.96, 32.71], [-0.02, 3.94, 30.87]], "relaxed_positions_A": [[0.1, 3.92, 7.75], [1.72, 1.1, 7.75], [3.35, 3.92, 7.75], [3.5, 1.95, 7.84], [1.72, 5.04, 7.84], [-0.06, 1.95, 7.84], [-1.72, 4.97, 7.86], [1.72, 4.96, 9.94], [3.45, 1.98, 9.94], [-1.72, 4.96, 10.03], [-0.0, 1.98, 9.94], [5.16, 2.97, 10.68], [6.88, 0.0, 10.67], [1.72, 2.98, 10.68], [0.01, 5.96, 10.67], [0.0, 0.0, 12.77], [-1.72, 2.98, 12.77], [3.44, 0.0, 12.77], [1.72, 2.98, 12.77], [0.0, 3.97, 13.48], [1.72, 0.99, 13.48], [3.44, 3.97, 13.48], [5.16, 0.99, 13.48], [1.72, 0.99, 15.58], [0.0, 3.97, 15.58], [5.16, 0.99, 15.58], [3.44, 3.97, 15.58], [1.72, 4.96, 16.28], [3.44, 1.99, 16.28], [-1.72, 4.96, 16.28], [0.0, 1.99, 16.28], [3.44, 1.99, 18.39], [1.72, 4.96, 18.39], [0.0, 1.99, 18.39], [-1.72, 4.96, 18.39], [0.0, 0.0, 19.09], [-1.72, 2.98, 19.09], [3.44, 0.0, 19.09], [1.72, 2.98, 19.09], [-1.72, 2.98, 21.2], [-3.44, 5.96, 21.2], [1.72, 2.98, 21.2], [0.0, 5.96, 21.2], [1.72, 0.99, 21.9], [0.0, 3.97, 21.9], [5.16, 0.99, 21.9], [3.44, 3.97, 21.9], [-0.0, 4.02, 24.0], [1.76, 0.97, 24.0], [3.44, 3.97, 24.04], [5.12, 0.97, 24.0], [3.44, 1.98, 24.76], [1.72, 4.97, 24.76], [-0.0, 1.99, 24.53], [-1.72, 4.97, 24.76], [1.63, 5.01, 26.92], [3.43, 1.89, 26.92], [-1.64, 5.01, 26.92], [-0.01, 1.99, 26.49], [-1.64, 2.93, 27.55], [-0.01, 0.1, 27.55], [1.63, 2.93, 27.55], [-0.01, 5.96, 27.69], [-0.0, 1.99, 28.54], [-0.02, 5.94, 56.25], [5.14, 0.98, 54.42], [-0.02, 5.94, 52.59], [5.14, 0.98, 49.06], [-0.02, 5.94, 47.22], [5.14, 0.98, 45.39], [-0.01, 5.94, 41.75], [5.15, 0.98, 39.91], [-0.01, 5.94, 38.08], [5.14, 0.97, 34.54], [-0.02, 5.94, 32.7], [5.16, 0.98, 30.89], [3.42, 5.94, 56.25], [1.7, 0.98, 54.42], [3.42, 5.94, 52.59], [1.7, 0.98, 49.06], [3.42, 5.94, 47.22], [1.7, 0.98, 45.39], [3.43, 5.94, 41.75], [1.71, 0.98, 39.91], [3.43, 5.94, 38.08], [1.7, 0.97, 34.54], [3.42, 5.92, 32.72], [1.69, 0.98, 30.89], [1.7, 2.96, 56.25], [3.42, 3.96, 54.42], [1.7, 2.96, 52.59], [3.42, 3.96, 49.06], [1.7, 2.96, 47.22], [3.42, 3.96, 45.39], [1.71, 2.96, 41.75], [3.43, 3.95, 39.91], [1.71, 2.96, 38.08], [3.42, 3.95, 34.57], [1.72, 2.97, 32.72], [3.42, 3.95, 30.85], [5.14, 2.96, 56.25], [-0.02, 3.96, 54.42], [5.14, 2.96, 52.59], [-0.01, 3.96, 49.06], [5.14, 2.96, 47.22], [-0.02, 3.96, 45.39], [5.15, 2.96, 41.75], [-0.01, 3.95, 39.91], [5.15, 2.96, 38.08], [-0.02, 3.96, 34.54], [5.13, 2.97, 32.72], [-0.02, 3.94, 30.89]], "largest_force_eV_per_A": 0.034}, "notes_on_the_results": {"warnings": ["BeS's bare levels, and so the dipole, are those of its partly filled plane, and may be far from a real surface's. So may the line-up, where the crystals hardly bond.", "The joined cell has rearranged, moving an atom of Be in BeS by 2.3 Å, and another search could end elsewhere.", "Alone, the slab of BeS has rearranged, moving an atom of Be by 2.6 Å. Its bare levels are that slab's, and the work is measured against it."]}, "run_times": ["structure search with the learned potential PET-MAD and D3 (112 atoms): 252 s on 16 vCPUs (AMD EPYC).", "r²SCAN+rVV10 potentials and edges of a bulk crystal in our DFT code, 2 runs (2 to 6 atoms): 4 s each on 16 vCPUs (AMD EPYC).", "HSE06 band edges of a bulk crystal in our DFT code, 2 runs (2 to 6 atoms): 6 to 31 s each on 16 vCPUs (AMD EPYC, Intel Xeon).", "r²SCAN+rVV10 relaxation of a slab in our DFT code, 5 runs (48 to 112 atoms): 35 to 456 s each on 16 vCPUs (AMD EPYC).", "r²SCAN+rVV10 single point of a slab in our DFT code, 5 runs (48 to 112 atoms): 22 to 137 s each on 16 vCPUs (AMD EPYC)."]}